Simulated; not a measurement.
{"property": "wetting of a surface by a metal: the energies of its first pseudomorphic layers", "metal": "Al", "substrate": "monolayer MoS₂", "series": ["Whole layers on monolayer MoS₂, by the metal", "Whole layers of Al, by the substrate"], "slab": "It's one free-standing layer. Its cell has 3 atoms.", "method": "Plane-wave PAW DFT, with a dipole correction, a 15×15 k-mesh and 0.15 eV of Gaussian smearing, from which the energies are extrapolated to none. r²SCAN+rVV10 (cutoff 450 eV) chose the structures. PBEsol (420 eV) and rev-vdW-DF2 (420 eV) relaxed those again wherever they give a value, with no wider search. Each of these has its own lattice constant. In the DFT code each final energy had a search for lower electronic states with collinear spins, which doesn't try every magnetic order. There is no spin–orbit, zero-point or thermal term, and no vibrations were calculated. The free atom is in each method's lowest state, which needn't be the real atom's.", "search": "Each layer has one atom in the face's smallest cell. It was relaxed from several symmetric places on each of the lowest stacks so far. Each method then relaxed the best again from a shifted start with no symmetry, while the other places may be saddles. Structures in which the metal tears the sheet weren't searched for, and can lie lower. The face's smallest cell allows nothing with a longer period, such as a slightly denser or looser layer, a dislocation, a ripple, or an alloy or antiferromagnetic order within a layer, any of which could lie lower. The clean face is unreconstructed too, which favours wetting where the real one reconstructs.", "definitions": "A layer's energy is the best stack's with it less the best without it, for each atom, over the unstrained bulk metal. If the first is negative, a whole layer is lower than large islands on this bare surface, so the metal wets it in equilibrium. If it's positive, this pseudomorphic layer alone doesn't wet.", "known_errors": "This method missed our own mark against measurements. In r²SCAN+rVV10 the first layer's sign gave the observed growth in 29 of 35 pairs, and wrongly said 'wets' in 1 and 'does not wet' in 5, while guessing that metals alone are wetted gets 29. Most of the latter misses are cobalt's. Real growth needn't be in equilibrium, and no nitride or carbide was among those pairs. On twelve of their own faces, metals' layers, which should be zero, were within 0.04 eV of it (about 1% of their cohesive energies). The smallest cell can hold a layer that isn't stable. ", "layers'_energies_over_the_bulk_metal_eV": {"layer 1": {"r²SCAN+rVV10": 1.06, "PBEsol": 0.97, "rev-vdW-DF2": 0.84}, "layer 2": {"r²SCAN+rVV10": 0.28, "PBEsol": 0.2, "rev-vdW-DF2": 0.21}, "layer 3": {"r²SCAN+rVV10": 0.15, "PBEsol": 0.07, "rev-vdW-DF2": 0.06}}, "agreement_on_the_sign": {"layer 1": "all 3 methods agree", "layer 2": "all 3 methods agree", "layer 3": "all 3 methods agree"}, "first_layer's_change_of_the_surface_energy_J_per_m2": {"r²SCAN+rVV10": 1.95, "PBEsol": 1.82, "rev-vdW-DF2": 1.54}, "first_layer's_binding_against_free_atoms_eV": {"r²SCAN+rVV10": 2.68, "PBEsol": 2.84, "rev-vdW-DF2": 2.51}, "free_atom's_unpaired_electrons": {"r²SCAN+rVV10": 1.0, "PBEsol": 1.0, "rev-vdW-DF2": 1.0}, "bulk_metal_cohesive_energy_eV": {"r²SCAN+rVV10": 3.74, "PBEsol": 3.81, "rev-vdW-DF2": 3.35}, "in_r²SCAN+rVV10": {"surface_cell_ang": [[3.172, 0.0], [1.586, 2.747]], "bulk_metal": "fcc, with a = 3.990 Å", "principal_strains_of_the_layers_percent": {"against its own fcc (111)": [12.5, 12.5]}, "clean_slab": {"highest_filled_and_lowest_empty_level_on_the_mesh_from_the_vacuum_eV": [-6.16, -4.39]}, "with 1 layer": {"neighbours_beneath_from_the_first_layer_up": ["1 S at 2.50 Å, and straight above S at a depth of 2.50 Å"], "top_layer's_other_places_over_this_one_eV": {"2 S at 2.96 Å": 0.2, "3 S at 3.19 Å": 0.23, "3 S at 3.27 Å, and straight above Mo at a depth of 4.29 Å": 0.25}, "bader_charges_from_the_first_layer_up_e": [0.35], "Hirshfeld_moments_from_the_first_layer_up_muB": [0.0], "work_function_eV": 3.72, "atoms_ang": ["S 1.586 0.916 1.960", "Mo 0.000 0.000 3.520", "S 1.586 0.916 5.109", "Al 1.586 0.916 7.608"]}, "with 2 layers": {"neighbours_beneath_from_the_first_layer_up": ["1 S at 2.41 Å, and straight above S at a depth of 2.41 Å", "3 Al at 2.80 Å"], "bader_charges_from_the_first_layer_up_e": [0.31, 0.1], "Hirshfeld_moments_from_the_first_layer_up_muB": [0.0, 0.0], "work_function_eV": 4.25, "atoms_ang": ["S 1.586 0.916 1.994", "Mo 0.000 0.000 3.548", "S 1.586 0.916 5.147", "Al 1.586 0.916 7.560", "Al 3.172 1.832 9.676"]}, "with 3 layers": {"neighbours_beneath_from_the_first_layer_up": ["1 S at 2.51 Å, and straight above S at a depth of 2.51 Å", "3 Al at 2.81 Å", "3 Al at 2.85 Å, and straight above Mo at a depth of 8.41 Å"], "bader_charges_from_the_first_layer_up_e": [0.24, 0.1, -0.01], "Hirshfeld_moments_from_the_first_layer_up_muB": [0.0, 0.0, 0.0], "work_function_eV": 4.6, "atoms_ang": ["S 1.586 0.916 1.936", "Mo 0.000 0.000 3.489", "S 1.586 0.916 5.078", "Al 1.586 0.916 7.591", "Al 3.172 1.832 9.724", "Al 4.759 2.747 11.903"]}}, "run_times": ["r²SCAN+rVV10 scan of a sheet's lattice constant in the DFT code (3 atoms): 13 s on 8 vCPUs (AMD EPYC).", "r²SCAN+rVV10 relaxation of a clean slab (3 atoms): 16 s on 16 vCPUs (AMD EPYC).", "r²SCAN+rVV10 relaxation of whole layers, with the search for lower states, in the DFT code, 29 runs (4 to 6 atoms): 23 to 79 s each on 8 vCPUs (AMD EPYC).", "r²SCAN+rVV10 relaxation of whole layers from a shifted start, with no symmetry, in the DFT code, 3 runs (4 to 6 atoms): 14 to 15 s each on 8 vCPUs (AMD EPYC).", "PBEsol scan of a sheet's lattice constant in the DFT code (3 atoms): 12 s on 8 vCPUs (AMD EPYC).", "PBEsol relaxation of a clean slab (3 atoms): 4 s on 16 vCPUs (AMD EPYC).", "PBEsol relaxation of whole layers, with the search for lower states, in the DFT code, 3 runs (4 to 6 atoms): 14 to 19 s each on 8 vCPUs (AMD EPYC).", "PBEsol relaxation of whole layers from a shifted start, with no symmetry, in the DFT code, 3 runs (4 to 6 atoms): 9 to 10 s each on 8 vCPUs (AMD EPYC).", "rev-vdW-DF2 scan of a sheet's lattice constant in the DFT code (3 atoms): 16 s on 8 vCPUs (AMD EPYC).", "rev-vdW-DF2 relaxation of a clean slab (3 atoms): 4 s on 16 vCPUs (AMD EPYC).", "rev-vdW-DF2 relaxation of whole layers, with the search for lower states, in the DFT code, 3 runs (4 to 6 atoms): 18 to 28 s each on 8 vCPUs (AMD EPYC).", "rev-vdW-DF2 relaxation of whole layers from a shifted start, with no symmetry, in the DFT code, 3 runs (4 to 6 atoms): 11 to 14 s each on 8 vCPUs (AMD EPYC).", "r²SCAN+rVV10 single point of a clean slab, with the search for lower states, in the DFT code (3 atoms): 15 s on 16 vCPUs (AMD EPYC).", "r²SCAN+rVV10 states of a free atom in the DFT code (1 atoms): 222 s on 8 vCPUs (AMD EPYC).", "r²SCAN+rVV10 relaxation of a bulk metal in the DFT code (1 atoms): 7 s on 8 vCPUs (AMD EPYC).", "PBEsol single point of a clean slab, with the search for lower states, in the DFT code (3 atoms): 12 s on 16 vCPUs (AMD EPYC).", "PBEsol states of a free atom in the DFT code (1 atoms): 65 s on 8 vCPUs (AMD EPYC).", "PBEsol relaxation of a bulk metal in the DFT code (1 atoms): 5 s on 8 vCPUs (AMD EPYC).", "rev-vdW-DF2 single point of a clean slab, with the search for lower states, in the DFT code (3 atoms): 10 s on 16 vCPUs (AMD EPYC).", "rev-vdW-DF2 states of a free atom in the DFT code (1 atoms): 147 s on 8 vCPUs (AMD EPYC).", "rev-vdW-DF2 relaxation of a bulk metal in the DFT code (1 atoms): 6 s on 8 vCPUs (AMD EPYC)."]}